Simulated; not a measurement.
{"material": "Fm-3m PbS(100) on Pm-3m SrZrO₃(100)", "family": "junctions of semiconductors and insulators", "design": {"substrate": "SrZrO3 Pm-3m", "film": "PbS", "fit": 1}, "method": "One abrupt interface between two stoichiometric slabs in vacuum, at 0 K, with the film strained to the substrate. Indices are on the axes of each space group's standard setting. Each crystal was relaxed beforehand in r²SCAN+rVV10 in VASP. The learned potential PET-MAD ranked its faces and endings, and with D3 chose the arrangement, and but for magnetic metals and some other magnets set the film's thinning and inner displacements and each slab's far face, which DFT holds as they are. r²SCAN+rVV10 in our DFT code (PAW, 480 eV, dipole correction) relaxed up to 6 Å on each side of the interface, and the same atoms of each slab alone, for up to three pairs of endings. The values are those of the pair with the highest work of separation less the cost of its two cuts, which is the potential's less what the bare slabs gain in DFT. Band edges are those of the unstrained bulk crystals in HSE06, plus any spin–orbit shift, lined up by the atoms' potentials in each slab's middle, and followed to the interface along any field there. The spin–orbit shifts of PbS are HSE06's own, on that build. They're how far the whole zone's edges move, against the mean potential, when the coupling is turned on. The spin–orbit shifts of SrZrO₃ are from r²SCAN in VASP.", "check_against_measurements": {"summary": "The valence offsets were compared with published measurements on 103 pairs, whatever face was measured, and the conduction offsets on 40, many of them derived from measured gaps. They were 0.91 and 0.93 eV off (root mean square). Half of the valence offsets were within 0.38 eV, but 19 missed by over 1 eV, and the worst by 3.9 eV. Sorted afterwards, those with a face that is said to be made neutral by a partly filled plane, or with a warning of a field, did no better than predicting no change, and those with a gap of over 6 eV were about 1.2 eV off. The work and the dipole are unchecked. About a fifth of the library was added after this comparison: most of its magnets, ordered alloys and semimetals, every crystal of over 24 atoms, and those with Pr, Nd or a noble gas.", "properties": {"valence offset": {"bar": "missed, with a mean error in a change of 0.92 eV, against a bar of 0.35 and 1.76 for predicting no change", "least_change_taken_as_resolved": "0.95 eV"}, "conduction offset": {"bar": "missed, with a mean error in a change of 0.70 eV, against a bar of 0.35 and 1.42 for predicting no change", "least_change_taken_as_resolved": "0.95 eV"}}}, "known_limit": "Our DFT code often warns that a k-mesh, which is shifted off Γ, lacks the crystal's symmetry. For 107 bulk crystals with that warning, the HSE06 gaps were within 0.1 eV of VASP's. Its effect on the slabs is untested.", "warnings": ["Nothing tests how far the two crystals would react in time, or whether this interface could be grown. Other faces, endings or oxygen contents can give very different values."], "caution": "Some of these results are doubtful; see the notes after them.", "substrate": {"formula": "SrZrO3", "space_group": "Pm-3m", "lattice_lengths_A": [4.14, 4.14, 4.14], "face": "(100)", "cells_in_the_ending": 1, "outer_planes_before_relaxing": "ZrO₂, SrO at 2.1 Å", "on_the_relaxed_bare_face": "each element's outermost atom lies at a depth of 0.0 Å for Zr, 0.0 Å for O and 1.8 Å for Sr", "hse06_gap_eV": 4.85, "r2scan_rvv10_gap_without_spin_orbit_coupling_eV": 3.9, "spin_orbit_coupling_included": true, "bare_ionisation_energy_eV": 5.74, "bare_electron_affinity_eV": 0.89}, "film": {"formula": "PbS", "space_group": "Fm-3m", "lattice_lengths_A": [5.944, 5.944, 5.944], "face": "(100)", "cells_in_the_ending": 1, "outer_planes_before_relaxing": "PbS, PbS at 3.0 Å", "on_the_relaxed_bare_face": "each element's outermost atom lies at a depth of 0.0 Å for Pb and 0.1 Å for S", "note": "The lattice lengths are the unstrained crystal's, and the bare levels the strained film's.", "hse06_gap_eV": 0.3, "r2scan_rvv10_gap_without_spin_orbit_coupling_eV": 0.59, "spin_orbit_coupling_included": true, "bare_ionisation_energy_eV": 4.32, "bare_electron_affinity_eV": 4.01}, "fit": "1 cell of PbS(100) on 1 of SrZrO₃(100), with [01-1] along [010], in 17.1 Å² and 41 atoms; the film is strained by −1.5% and −1.5% in the plane and +0.7% along its normal", "values": {"valence_offset_eV": 2.01, "conduction_offset_eV": -2.54, "work_of_separation_J_per_m2": 1.25, "shortest_distance_across_A": 2.71, "interface_dipole_eV": 0.58, "alignment": "straddling (type I), with the lower conduction edge in PbS and the higher valence edge in PbS"}, "standard_errors": {"work_of_separation_J_per_m2": 0.03, "valence_offset_eV": 0.58, "conduction_offset_eV": 0.58, "interface_dipole_eV": 0.74, "shortest_distance_across_A": 0.1}, "definitions": {"valence_offset_eV": "The film's valence edge less the substrate's.", "conduction_offset_eV": "The film's conduction edge less the substrate's.", "work_of_separation_J_per_m2": "The energy to part the interface into two relaxed slabs, with the film still strained.", "shortest_distance_across_A": "The shortest distance between an atom of the substrate and one of the film.", "interface_dipole_eV": "How far joining raises the film's levels against the substrate's, from where a common vacuum level puts them.", "standard_errors": "Rough allowances for tied endings, a field in a slab, charge in r²SCAN's bands or a semimetal's gap on the k-mesh. They aren't statistical, and leave out the method's own error."}, "search": ["the learned potential PET-MAD, with D3's dispersion, relaxed 32 placings of 2 pairs of endings, and has a work of separation of 1.27 J/m² for this one", "SrZrO₃ ends, before relaxing and in one cell of its face, in ZrO₂, SrO at 2.1 Å", "PbS ends, before relaxing and in one cell of its face, in PbS, PbS at 3.0 Å"], "other_endings": ["in the same DFT with SrZrO₃ ending in SrO, ZrO₂ at 2.1 Å, which ranks 0.05 J/m² behind: valence offset +3.17 eV, conduction offset −1.37 eV, dipole +2.06 eV and work of separation 1.19 J/m², with a bare ionisation energy of 5.43 eV for SrZrO₃ and Pb–O nearest across (its joined cell's furthest atom, of Sr, moved 0.30 Å)", "another pair of endings ties with the first, in this ranking or in the potential's alone, so its values could have come first"], "bonding": "shortest distance across 2.71 Å (S–Zr, the film's atom first); contacts within 1.17 times their covalent radii and 0.7 Å of both atoms' shortest: S–Zr 5.8 per nm² at 2.71 Å", "structure": {"cell_A": [[4.14, 0.0, 0.0], [0.0, 4.14, 0.0], [0.0, 0.0, 56.0]], "symbols": "Sr O Zr O O Sr O Zr O O Sr O Zr O O Sr O Zr O O Sr O Zr O O Pb S Pb S Pb S Pb S Pb S Pb S Pb S Pb S", "substrate_atoms": 25, "positions_from_the_learned_potential_A": [[0.01, 0.01, 7.31], [2.05, 2.05, 7.0], [2.07, 2.07, 9.02], [4.14, 2.06, 9.08], [2.07, 4.14, 9.08], [4.14, 4.14, 11.21], [2.07, 2.07, 11.15], [2.07, 2.07, 13.21], [0.0, 2.07, 13.21], [2.07, 0.0, 13.21], [0.0, 0.0, 15.28], [2.07, 2.07, 15.28], [2.07, 2.07, 17.35], [0.0, 2.07, 17.35], [2.07, 0.0, 17.35], [0.0, 0.0, 19.42], [2.07, 2.07, 19.42], [2.07, 2.07, 21.47], [0.02, 2.04, 21.47], [2.13, 4.13, 21.47], [4.07, 0.03, 23.6], [2.11, 2.06, 23.55], [2.05, 2.08, 25.56], [0.0, 2.06, 25.5], [2.09, 4.14, 25.51], [2.05, 2.08, 49.0], [4.12, 0.01, 48.94], [4.12, 0.01, 46.15], [2.06, 2.08, 46.21], [2.05, 2.08, 43.04], [4.12, 0.01, 43.04], [4.12, 0.01, 40.05], [2.05, 2.08, 40.05], [2.05, 2.08, 37.06], [4.12, 0.01, 37.06], [4.12, 0.01, 34.07], [2.05, 2.08, 34.07], [2.06, 2.08, 31.09], [4.13, 0.01, 30.93], [4.12, 0.01, 27.91], [2.07, 2.07, 28.26]], "relaxed_positions_A": [[0.01, 0.01, 7.31], [2.05, 2.05, 7.0], [2.07, 2.07, 9.02], [4.14, 2.06, 9.08], [2.07, 4.14, 9.08], [4.14, 4.14, 11.21], [2.07, 2.07, 11.15], [2.07, 2.07, 13.21], [0.0, 2.07, 13.21], [2.07, 0.0, 13.21], [0.0, 0.0, 15.28], [2.07, 2.07, 15.28], [2.07, 2.07, 17.35], [0.0, 2.07, 17.35], [2.07, 0.0, 17.35], [0.0, 0.0, 19.42], [2.07, 2.07, 19.42], [2.07, 2.07, 21.48], [0.0, 2.07, 21.48], [2.08, 4.14, 21.48], [4.13, 0.0, 23.6], [2.07, 2.07, 23.55], [2.07, 2.07, 25.56], [-0.0, 2.07, 25.52], [2.07, 4.14, 25.52], [2.06, 2.07, 49.01], [4.13, 0.01, 48.94], [4.14, 0.01, 46.15], [2.07, 2.08, 46.21], [2.06, 2.08, 43.04], [4.13, 0.01, 43.04], [4.13, 0.01, 40.05], [2.06, 2.08, 40.05], [2.06, 2.08, 37.06], [4.13, 0.01, 37.06], [4.13, 0.01, 34.07], [2.06, 2.08, 34.07], [2.06, 2.07, 31.1], [4.14, 0.0, 30.94], [4.13, 0.0, 27.95], [2.07, 2.07, 28.28]], "largest_force_eV_per_A": 0.01}, "notes_on_the_results": {"warnings": ["Spin–orbit coupling may close or invert PbS's gap, so its edges may be out by a few tenths of an eV.", "The comparison with measurements had no search of the whole zone, and took every spin–orbit shift from r²SCAN, so it doesn't test how the edges of PbS are found here."]}, "run_times": ["structure search with the learned potential PET-MAD and D3 (41 atoms): 116 s on 16 vCPUs (Intel Xeon).", "r²SCAN+rVV10 potentials and edges of a bulk crystal in our DFT code, 2 runs (2 to 5 atoms): 4 to 5 s each on 16 vCPUs (AMD EPYC).", "HSE06 band edges of a bulk crystal in our DFT code, 2 runs (2 to 5 atoms): 7 to 8 s each on 16 vCPUs (AMD EPYC).", "r²SCAN+rVV10 relaxation of a slab in our DFT code, 5 runs (16 to 41 atoms): 16 to 152 s each on 16 vCPUs (AMD EPYC).", "r²SCAN+rVV10 single point of a slab in our DFT code, 5 runs (16 to 41 atoms): 11 to 63 s each on 16 vCPUs (AMD EPYC, Intel Xeon).", "HSE06 band edges of SrZrO₃, at listed points and over the zone, in our DFT code (5 atoms): 11 s on 16 vCPUs (AMD EPYC).", "HSE06 band edges of PbS, at listed points and over the zone, in our DFT code (2 atoms): 9 s on 16 vCPUs (AMD EPYC).", "HSE06 band edges of PbS over the zone, without and with spin–orbit coupling, each started from r²SCAN, in our DFT code (2 atoms): 54 s on 16 vCPUs (Intel Xeon)."]}